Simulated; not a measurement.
{"formula": "La2AgAl6Si4", "space_group": "R-3m", "property": "orbital make-up of the electronic states", "method": {"name": "r²SCAN, with Löwdin's projections of the states", "program": "our DFT code", "known_error": "In our tests on 61 crystals, our DFT code and VASP agreed within 0.05 eV on a centre and 1 point on a share nine times in ten, but another choice of orbitals often changes a share by 10 to 60% of itself, and typically moves a centre by 0.1 eV, or by 0.3 for an early metal's d and 0.7 for a metal's p."}, "notes": ["Our DFT code projects the states on free atoms' orbitals, made orthogonal by Löwdin's method, and our own script averages over energy, so counts and shares are approximate.", "A shell's centre is the mean energy of the middle 80% of its filled states, over all its element's atoms, and its marks are the means around their 10% and 90% points. Its count includes its share of the bonds, so a formally empty shell has one too.", "Energies are from the Fermi level, and states are counted down to −12 eV, or −17 for La 5d, Al 3p and Si 3p. A shell may have gaps between its marks, so its centre is a mean and needn't be a level. Weight in a distant band can pull a mark far out, and the centre too.", "Densities of states are of both spins, and are converged to about 5%, except beside narrow peaks and in dips. Those at the Fermi level are averaged over about 0.1 eV, so beside a steep edge they take in its tail.", "The rest of the states lies in shells that aren't named, such as most elements' outer s, or in no orbital, as between the atoms. Most metals' empty p shells aren't projected on, so their neighbours' counts and shares take in part of that weight.", "The d shell of La is wide enough to take in part of the neighbours' states, so its weight in the filled states and at the Fermi level can be too high.", "The f shell of La is empty in the free atom, so its count is mixed in from other states, and its weight in the filled states and at the Fermi level depends much on the projection."], "structure": {"cell": {"a": 4.224, "c": 53.01}, "sites": [["La", "6c", 0, 0, 0.4335], ["Ag", "3a", 0, 0, 0], ["Al", "6c", 0, 0, 0.0495], ["Al", "6c", 0, 0, 0.1844], ["Al", "6c", 0, 0, 0.3178], ["Si", "6c", 0, 0, 0.1367], ["Si", "6c", 0, 0, 0.2694]], "relaxed_in": "r²SCAN", "starting_structure": "a guess, made by putting other elements into a structure that a learned potential had relaxed, and scaling its cell"}, "values": {"filled_shells": {"La 5d": {"electrons_per_atom": 2.2, "centre_eV": -2.76, "lower_mark_eV": -7.2, "upper_mark_eV": -0.5}, "La 4f": {"electrons_per_atom": 0.2, "centre_eV": -2.0, "lower_mark_eV": -5.1, "upper_mark_eV": -0.3}, "Ag 4d": {"electrons_per_atom": 9.6, "centre_eV": -6.88, "lower_mark_eV": -7.5, "upper_mark_eV": -5.8}, "Al 3p": {"electrons_per_atom": 2.0, "centre_eV": -4.29, "lower_mark_eV": -9.1, "upper_mark_eV": -1.3}, "Si 3p": {"electrons_per_atom": 3.1, "centre_eV": -3.22, "lower_mark_eV": -6.0, "upper_mark_eV": -1.4}}, "states_at_the_fermi_level_per_eV_per_atom": 0.27, "mean_states_per_eV_per_atom_in_ranges_from_the_fermi_level": {"−1.5 to 0 eV": 0.24, "−0.3 to 0 eV": 0.23, "0 to 0.3 eV": 0.31, "0 to 1.5 eV": 0.54}, "shares_at_the_fermi_level_percent": {"La 5d": 37, "Al 3p": 22, "Si 3p": 16, "La 4f": 5, "Ag 4d": 1, "the rest": 20}, "states_at_the_fermi_level_per_eV_per_atom_of_its_element": {"La 5d": 0.65, "La 4f": 0.079, "Ag 4d": 0.021, "Al 3p": 0.13, "Si 3p": 0.14}}, "ground_state": {"method": "r²SCAN", "program": "our DFT code", "energy_above_hull_meV_per_atom": 12, "magnetic_order": "none"}, "notes_on_the_results": {"notes": ["Within 1.5 eV of the Fermi level the density of states, per eV and atom and averaged over about 0.1 eV, is highest (0.75) at the upper end of that range. Within 1.5 eV of the Fermi level it is lowest (0.20) at −0.55 eV."]}, "run_times": {"this_property": ["Our DFT code, r²SCAN single point with density of states (13 atoms, 10×10×10 k-mesh, 18×18×18 k-mesh for the density of states): 50 s on 16 vCPUs (AMD EPYC)."]}}